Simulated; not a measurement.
{"series": "Substitutional Mo at the basal ⟨a⟩ edge dislocation in hcp elements", "what_changes": "the host", "about": "These values are gathered from the members' own records, and the series may have further members that aren't given here. A pair of members is compared in the methods that have both. The methods disagree on it if two put it in opposite orders, each by more than any stated margin, and it's otherwise too close to tell if one is within that margin. Signs are counted likewise. A percentage is null where the mean size is within the margin. Agreement between methods doesn't show that they're right.", "quantities": [{"quantity": "the binding energy at the best place found, in eV (positive for attraction)", "methods_and_checks": ["Plane-wave PAW DFT, on periodic arrays of dislocations 1 to 4 nm apart. PBEsol relaxed the structures, or RPBE those of Fe, Co and Ni, and the other methods are single points. This kind of calculation narrowly missed its check against measurements. r²SCAN gave 9 of 13 bindings within a factor of 1.5 (median error 18%), while H in Al, N in Fe, O in Ta and Ag in Al were 36 to 70% too weak. Differences between like cases had 13 of 16 signs right, but a median error of 53%, where 50% was allowed. That covers only the hosts Al, Fe, Ni, Cu, Ag, Ta and W."], "members": [{"member": "Co", "note": "Its record lists doubts.", "RPBE": 0.13}, {"member": "Ru", "PBEsol": 0.4}]}]}